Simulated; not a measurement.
{"formula": "PtB2S4O16", "space_group": "P-1", "property": "infrared spectrum", "method": {"name": "r²SCAN+rVV10, from the harmonic vibrations at Γ and the Born charges, with the response to a field in r²SCAN", "program": "dft", "known_error": "In our tests of r²SCAN on 200 measured infrared and Raman lines of 41 crystals, half of the frequencies were within 1.6% and nine in ten within 7%, soft ones worst, but no intensity was compared with a measurement."}, "notes": ["By symmetry, the optical modes are 33Ag, seen in Raman spectra alone; and 33Au, seen in infrared spectra alone.", "Only a few kinds of bond are examined in naming a mode's motion, so it may also stretch others.", "The lines are at their harmonic, transverse frequencies. Stability away from Γ wasn't calculated. Intensities are areas, averaged over directions and for a mole of the formula as it's written. A relative one has the largest as 100, and is null where symmetry forbids the line. Only the main shares of the kinetic energy are given.", "The values leave out spin–orbit coupling.", "The remaining notes are on the crystal's structure and ground state.", "In our tests on compounds of Rh, Ir, Pd, Pt or Au with oxygen or a halogen, the gap in r²SCAN+rVV10 was typically 30 to 50% narrower than HSE06's, which may itself be too wide.", "With spin–orbit coupling a gap in r²SCAN+rVV10 is usually too narrow, so it needn't be nearer the real one than the gap without."], "caution": "The crystal's structure or ground state is in some doubt; see the notes after the results.", "structure": {"cell": {"a": 5.354, "b": 7.218, "c": 7.866, "alpha": 73.12, "beta": 82.62, "gamma": 98.62}, "sites": [["Pt", "1a", 0, 0, 0], ["B", "2i", 0.0966, 0.2844, 0.4789], ["S", "2i", 0.0713, 0.4258, 0.7651], ["S", "2i", 0.2674, 1.031, 0.3193], ["O", "2i", 0.064, 0.0878, 0.2146], ["O", "2i", 0.1113, 0.4421, 0.3099], ["O", "2i", 0.1184, 0.749, 0.1127], ["O", "2i", 0.1704, 0.8197, 0.4523], ["O", "2i", 0.2068, 0.3709, 0.6076], ["O", "2i", 0.2757, 0.1589, 0.4433], ["O", "2i", 0.2608, 0.515, 0.8416], ["O", "2i", 0.5144, 1.0416, 0.2263]], "relaxed_in": "r²SCAN+rVV10", "starting_structure": "a guess, made by putting other elements into another crystal's structure, and relaxing or resizing it with learned potentials"}, "values": {"infrared_active_lines": 33, "strongest_line_cm-1": 978, "its_intensity_km_per_mol": 4638, "total_intensity_km_per_mol": 18101, "highest_polar_longitudinal_frequency_cm-1": 1426, "lines": [{"frequency_cm-1": 65, "symmetry": "Ag", "relative_intensity": null, "raman_active": true, "kinetic_energy": "O 90%"}, {"frequency_cm-1": 73, "symmetry": "Au", "relative_intensity": 0, "raman_active": false, "kinetic_energy": "O 61%, Pt 25%"}, {"frequency_cm-1": 91, "symmetry": "Ag", "relative_intensity": null, "raman_active": true, "kinetic_energy": "O 78%, S 22%"}, {"frequency_cm-1": 110, "symmetry": "Ag", "relative_intensity": null, "raman_active": true, "kinetic_energy": "O 83%, S 17%"}, {"frequency_cm-1": 126, "symmetry": "Ag", "relative_intensity": null, "raman_active": true, "kinetic_energy": "O 90%"}, {"frequency_cm-1": 135, "symmetry": "Au", "relative_intensity": 0, "raman_active": false, "kinetic_energy": "O 60%, Pt 28%"}, {"frequency_cm-1": 141, "symmetry": "Ag", "relative_intensity": null, "raman_active": true, "kinetic_energy": "O 80%, S 19%"}, {"frequency_cm-1": 150, "symmetry": "Au", "relative_intensity": 0, "raman_active": false, "kinetic_energy": "O 51%, Pt 40%"}, {"frequency_cm-1": 161, "symmetry": "Au", "relative_intensity": 0, "raman_active": false, "kinetic_energy": "O 59%, Pt 23%, S 18%"}, {"frequency_cm-1": 170, "symmetry": "Ag", "relative_intensity": null, "raman_active": true, "kinetic_energy": "O 85%"}, {"frequency_cm-1": 185, "symmetry": "Au", "relative_intensity": 0, "raman_active": false, "kinetic_energy": "O 57%, Pt 30%"}, {"frequency_cm-1": 207, "symmetry": "Au", "relative_intensity": 0, "raman_active": false, "kinetic_energy": "O 62%, Pt 26%"}, {"frequency_cm-1": 215, "symmetry": "Ag", "relative_intensity": null, "raman_active": true, "kinetic_energy": "O 75%, S 25%"}, {"frequency_cm-1": 226, "symmetry": "Au", "relative_intensity": 0, "raman_active": false, "kinetic_energy": "O 77%, S 20%"}, {"frequency_cm-1": 262, "symmetry": "Ag", "relative_intensity": null, "raman_active": true, "kinetic_energy": "O 72%, S 26%"}, {"frequency_cm-1": 263, "symmetry": "Ag", "relative_intensity": null, "raman_active": true, "kinetic_energy": "O 74%, S 25%"}, {"frequency_cm-1": 266, "symmetry": "Au", "relative_intensity": 0, "raman_active": false, "kinetic_energy": "O 92%"}, {"frequency_cm-1": 315, "symmetry": "Au", "relative_intensity": 0, "raman_active": false, "kinetic_energy": "O 87%"}, {"frequency_cm-1": 317, "symmetry": "Au", "relative_intensity": 0, "raman_active": false, "kinetic_energy": "O 85%"}, {"frequency_cm-1": 319, "symmetry": "Ag", "relative_intensity": null, "raman_active": true, "kinetic_energy": "O 78%, S 21%"}, {"frequency_cm-1": 358, "symmetry": "Ag", "relative_intensity": null, "raman_active": true, "kinetic_energy": "O 80%"}, {"frequency_cm-1": 377, "symmetry": "Au", "relative_intensity": 0, "raman_active": false, "kinetic_energy": "O 87%"}, {"frequency_cm-1": 397, "symmetry": "Au", "relative_intensity": 0, "raman_active": false, "kinetic_energy": "O 91%"}, {"frequency_cm-1": 402, "symmetry": "Ag", "relative_intensity": null, "raman_active": true, "kinetic_energy": "O 87%"}, {"frequency_cm-1": 405, "symmetry": "Ag", "relative_intensity": null, "raman_active": true, "kinetic_energy": "O 85%"}, {"frequency_cm-1": 432, "symmetry": "Au", "relative_intensity": 2, "raman_active": false, "kinetic_energy": "O 86%"}, {"frequency_cm-1": 455, "symmetry": "Au", "relative_intensity": 0, "raman_active": false, "kinetic_energy": "O 88%"}, {"frequency_cm-1": 467, "symmetry": "Ag", "relative_intensity": null, "raman_active": true, "kinetic_energy": "O 74%"}, {"frequency_cm-1": 489, "symmetry": "Ag", "relative_intensity": null, "raman_active": true, "kinetic_energy": "O 79%, S 16%"}, {"frequency_cm-1": 516, "symmetry": "Au", "relative_intensity": 15, "raman_active": false, "kinetic_energy": "O 65%, S 23%"}, {"frequency_cm-1": 518, "symmetry": "Ag", "relative_intensity": null, "raman_active": true, "kinetic_energy": "O 69%, S 22%"}, {"frequency_cm-1": 527, "symmetry": "Au", "relative_intensity": 10, "raman_active": false, "kinetic_energy": "O 69%, S 21%"}, {"frequency_cm-1": 540, "symmetry": "Ag", "relative_intensity": null, "raman_active": true, "kinetic_energy": "O 83%"}, {"frequency_cm-1": 554, "symmetry": "Au", "relative_intensity": 3, "raman_active": false, "kinetic_energy": "O 75%, S 22%"}, {"frequency_cm-1": 560, "symmetry": "Au", "relative_intensity": 15, "raman_active": false, "kinetic_energy": "O 78%, S 21%"}, {"frequency_cm-1": 569, "symmetry": "Ag", "relative_intensity": null, "raman_active": true, "kinetic_energy": "O 76%, S 23%"}, {"frequency_cm-1": 607, "symmetry": "Ag", "relative_intensity": null, "raman_active": true, "kinetic_energy": "O 74%, S 23%"}, {"frequency_cm-1": 608, "symmetry": "Au", "relative_intensity": 5, "raman_active": false, "kinetic_energy": "O 80%, S 17%"}, {"frequency_cm-1": 610, "symmetry": "Ag", "relative_intensity": null, "raman_active": true, "kinetic_energy": "O 86%"}, {"frequency_cm-1": 630, "symmetry": "Au", "relative_intensity": 12, "raman_active": false, "kinetic_energy": "O 78%"}, {"frequency_cm-1": 647, "symmetry": "Ag", "relative_intensity": null, "raman_active": true, "kinetic_energy": "O 73%, S 15%"}, {"frequency_cm-1": 660, "symmetry": "Au", "relative_intensity": 3, "raman_active": false, "kinetic_energy": "O 79%"}, {"frequency_cm-1": 716, "symmetry": "Ag", "relative_intensity": null, "raman_active": true, "kinetic_energy": "O 83%, S 15%"}, {"frequency_cm-1": 735, "symmetry": "Au", "relative_intensity": 2, "raman_active": false, "kinetic_energy": "O 64%, S 33%"}, {"frequency_cm-1": 844, "symmetry": "Au", "relative_intensity": 10, "raman_active": false, "kinetic_energy": "B 49%, O 44%"}, {"frequency_cm-1": 853, "symmetry": "Ag", "relative_intensity": null, "raman_active": true, "kinetic_energy": "O 51%, B 41%"}, {"frequency_cm-1": 876, "symmetry": "Au", "relative_intensity": 38, "raman_active": false, "kinetic_energy": "O 66%, B 31%"}, {"frequency_cm-1": 888, "symmetry": "Ag", "relative_intensity": null, "raman_active": true, "kinetic_energy": "O 73%, B 21%", "motion": "stretches B–O and S–O"}, {"frequency_cm-1": 905, "symmetry": "Au", "relative_intensity": 51, "raman_active": false, "kinetic_energy": "O 70%, B 26%", "motion": "stretches B–O and S–O"}, {"frequency_cm-1": 922, "symmetry": "Ag", "relative_intensity": null, "raman_active": true, "kinetic_energy": "O 70%, B 27%", "motion": "stretches B–O"}, {"frequency_cm-1": 956, "symmetry": "Au", "relative_intensity": 3, "raman_active": false, "kinetic_energy": "B 40%, S 35%, O 25%", "motion": "stretches S–O"}, {"frequency_cm-1": 962, "symmetry": "Ag", "relative_intensity": null, "raman_active": true, "kinetic_energy": "B 42%, S 35%, O 23%"}, {"frequency_cm-1": 978, "symmetry": "Au", "relative_intensity": 100, "raman_active": false, "kinetic_energy": "O 65%, S 30%", "motion": "stretches S–O"}, {"frequency_cm-1": 982, "symmetry": "Ag", "relative_intensity": null, "raman_active": true, "kinetic_energy": "B 43%, O 32%, S 25%"}, {"frequency_cm-1": 1004, "symmetry": "Ag", "relative_intensity": null, "raman_active": true, "kinetic_energy": "O 68%, S 20%", "motion": "stretches S–O"}, {"frequency_cm-1": 1007, "symmetry": "Au", "relative_intensity": 34, "raman_active": false, "kinetic_energy": "O 67%, S 28%", "motion": "stretches S–O"}, {"frequency_cm-1": 1061, "symmetry": "Ag", "relative_intensity": null, "raman_active": true, "kinetic_energy": "O 91%", "motion": "stretches S–O"}, {"frequency_cm-1": 1084, "symmetry": "Au", "relative_intensity": 11, "raman_active": false, "kinetic_energy": "O 57%, B 31%", "motion": "stretches B–O and S–O"}, {"frequency_cm-1": 1098, "symmetry": "Au", "relative_intensity": 33, "raman_active": false, "kinetic_energy": "O 55%, B 32%", "motion": "stretches B–O and S–O"}, {"frequency_cm-1": 1104, "symmetry": "Ag", "relative_intensity": null, "raman_active": true, "kinetic_energy": "O 60%, B 26%", "motion": "stretches S–O and B–O"}, {"frequency_cm-1": 1157, "symmetry": "Au", "relative_intensity": 3, "raman_active": false, "kinetic_energy": "O 75%, S 21%", "motion": "stretches S–O"}, {"frequency_cm-1": 1163, "symmetry": "Ag", "relative_intensity": null, "raman_active": true, "kinetic_energy": "O 67%, S 33%", "motion": "stretches S–O"}, {"frequency_cm-1": 1373, "symmetry": "Au", "relative_intensity": 22, "raman_active": false, "kinetic_energy": "O 59%, S 41%", "motion": "stretches S–O"}, {"frequency_cm-1": 1386, "symmetry": "Ag", "relative_intensity": null, "raman_active": true, "kinetic_energy": "O 58%, S 42%", "motion": "stretches S–O"}, {"frequency_cm-1": 1395, "symmetry": "Au", "relative_intensity": 15, "raman_active": false, "kinetic_energy": "O 58%, S 41%", "motion": "stretches S–O"}, {"frequency_cm-1": 1407, "symmetry": "Ag", "relative_intensity": null, "raman_active": true, "kinetic_energy": "O 58%, S 42%", "motion": "stretches S–O"}]}, "ground_state": {"method": "r²SCAN+rVV10", "program": "dft", "energy_above_hull_meV_per_atom": 6, "magnetic_order": "none"}, "notes_on_the_results": {"notes": ["The Born charges, as means over directions and each element's atoms, are 1.73 for Pt, 2.79 for B, 3.74 for S and −1.39 for O. A line's dipole needn't follow from the mean Born charges, since their principal values run from 0.49 to 2.79 for Pt, from 1.96 to 3.32 for B, from 2.63 to 4.93 for S and from −3.47 to −0.57 for O.", "The remaining notes are on the crystal's structure and ground state.", "The crystal's relaxation moved far from the starting structure."]}, "run_times": {"this_property": ["r²SCAN+rVV10 finite-difference Γ-point phonons with their ground state (23 atoms, 60 k-points): 6.3 min on 16 vCPUs (AMD EPYC).", "r²SCAN DFPT permittivity and Born charges with their ground state (23 atoms, 60 k-points, further k-points of its own for the field's response): 27 s on 16 vCPUs (AMD EPYC).", "Together these used 1.8 vCPU-hours."]}}